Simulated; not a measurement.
{"property": "how strain changes a hop's barrier", "host": "α-quartz", "formula": "SiO2", "defect": "an interstitial Pt", "symbol": "Pt_i", "method": "Plane-wave PAW DFT, in a supercell of 144 sites with one k-point away from Γ, Gaussian smearing of 0.01 eV and no symmetry, at 0 K and without vibrations, dispersion or spin–orbit coupling. The starts are the lowest form and the highest saddle of the lowest path for long-range travel that a search with elastic bands had found in r²SCAN, without strain and with an older build. r²SCAN relaxed the atoms to 0.005 eV/Å without strain, and to 0.01 at each strain of the series. The saddle, to twice those forces, came from a minimum-mode search that tested its curvature and order once but not its ends, and was mostly followed by relaxations across that mode and our own Newton steps along it. HSE06 and PBEsol each moved the atoms again, without strain. Each method has its own lattice and elastic constants, and its cutoff's middle is 570 eV in r²SCAN, 510 eV in HSE06 and 510 eV in PBEsol. Each relaxed cell was searched for lower electronic states. A strained one starts from the unstrained structure and magnetic order, so another form may come lower under strain. Dipoles come from the stress less the perfect supercell's, averaged over the defect's own symmetry. Charged formation energies have Kumagai and Oba's correction, with r²SCAN's static permittivity and its slope in the strain. Their dipoles take the band edge's own slope, in place of the program's estimated offset. A barrier is a plain difference of energies.", "no_result": "In this supercell r²SCAN's search didn't end on that hop's saddle, above its lowest form.", "run_times": ["r²SCAN relaxation and search for lower states of the perfect supercell, in the DFT code (144 atoms): 97 s on 8 vCPUs (AMD EPYC).", "r²SCAN relaxation and search for lower states, in the DFT code (145 atoms): 211 s on 8 vCPUs (AMD EPYC).", "r²SCAN relaxations and searches for lower states under strain of the perfect supercell, in the DFT code, 5 runs (144 atoms): 147 to 279 s each on 8 vCPUs (AMD EPYC).", "r²SCAN relaxations and searches for lower states under strain, in the DFT code (145 atoms): 1,881 s on 8 vCPUs (Intel Xeon).", "r²SCAN saddle search and search for lower states, in the DFT code (145 atoms): 2,552 s on 8 vCPUs (AMD EPYC).", "r²SCAN saddle searches and searches for lower states under strain, in the DFT code (145 atoms): 7,419 s on 8 vCPUs (Intel Xeon).", "HSE06 relaxation and search for lower states of the perfect supercell, in the DFT code (144 atoms): 24 s on one H200.", "HSE06 relaxation and search for lower states, in the DFT code (145 atoms): 2,852 s on 8 vCPUs (Intel Xeon).", "HSE06 saddle search and search for lower states, in the DFT code (145 atoms): 20,388 s on 8 vCPUs (Intel Xeon).", "PBEsol relaxation and search for lower states of the perfect supercell, in the DFT code (144 atoms): 44 s on 8 vCPUs (AMD EPYC).", "PBEsol relaxation and search for lower states, in the DFT code (145 atoms): 64 s on 8 vCPUs (AMD EPYC).", "PBEsol saddle search and search for lower states, in the DFT code (145 atoms): 712 s on 8 vCPUs (AMD EPYC)."]}